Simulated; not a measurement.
{"formula": "BaPaS3", "space_group": "Pnma", "property": "orbital make-up of the electronic states", "method": {"name": "r²SCAN+rVV10, with Löwdin's projections of the states", "program": "our DFT code", "known_error": "In our tests on 61 crystals, our DFT code and VASP agreed within 0.05 eV on a centre and 1 point on a share nine times in ten, but another choice of orbitals often changes a share by 10 to 60% of itself, and typically moves a centre by 0.1 eV, or by 0.3 for an early metal's d and 0.7 for a metal's p."}, "notes": ["Our DFT code projects the states on free atoms' orbitals, made orthogonal by Löwdin's method, and our own script averages over energy, so counts and shares are approximate.", "A shell's centre is the mean energy of the middle 80% of its filled states, over all its element's atoms, and its marks are the means around their 10% and 90% points. Its count includes its share of the bonds, so a formally empty shell has one too.", "Energies are from the valence-band top, and states are counted down to −12 eV, or −17 for Ba 5p, Pa 6d and S 3p. A shell may have gaps between its marks, so its centre is a mean and needn't be a level. Weight in a distant band can pull a mark far out, and the centre too.", "In reality the 5f states of Pa are much changed by spin–orbit coupling and by correlation, which are left out, so their figures are only a rough guide.", "The shares of the highest filled and the lowest empty state are means over any states that are degenerate with them. Those within 0.3 eV can differ, since a flatter band nearby can outweigh that state.", "The rest of the states lies in shells that aren't named, such as most elements' outer s, or in no orbital, as between the atoms. Most metals' empty p shells aren't projected on, so their neighbours' counts and shares take in part of that weight.", "The empty d shell of Ba is projected on for the shares, and not for the counts.", "The d shells of Ba and Pa are wide enough to take in part of the neighbours' states, so their weight in the filled states can be too high.", "These states are calculated without spin–orbit coupling, which would split Ba 5p.", "The remaining notes are on the crystal's structure and ground state.", "Few compounds of Pa have been made, so a missing competing phase is likelier than usual.", "A partly filled 5f shell has several states in r²SCAN, and a calculation can end in one that is up to 0.1 eV per atom above the lowest, with another gap and another ranking of the magnetic orders.", "r²SCAN puts the filled 5f levels of protactinium too high and the empty ones too low, so the real gap may be much wider than r²SCAN's.", "With spin–orbit coupling a gap in r²SCAN+rVV10 is usually too narrow, so it needn't be nearer the real one than the gap without.", "r²SCAN+rVV10 can choose the wrong magnetic order, or give one to a crystal that really has none."], "caution": "The crystal's structure or ground state is in some doubt; see the notes after the results.", "values": {"filled_shells": {"Ba 5p": {"electrons_per_atom": 6.0, "centre_eV": -13.87, "lower_mark_eV": -14.3, "upper_mark_eV": -12.7}, "Pa 6d": {"electrons_per_atom": 2.4, "centre_eV": null, "lower_mark_eV": null, "upper_mark_eV": -3.3}, "Pa 5f": {"electrons_per_atom": 1.9, "centre_eV": -1.32, "lower_mark_eV": -3.5, "upper_mark_eV": 0.0}, "S 3p": {"electrons_per_atom": 4.8, "centre_eV": -3.47, "lower_mark_eV": -4.7, "upper_mark_eV": -2.5}}, "shares_within_0.3_eV_of_the_valence_band_top_percent": {"Pa 5f": 98, "Ba 5d": 1}, "shares_within_0.3_eV_of_the_conduction_band_bottom_percent": {"Pa 5f": 68, "Pa 6d": 16, "Ba 5d": 8, "S 3p": 3, "the rest": 4}, "shares_of_the_highest_filled_state_percent": {"Pa 5f": 99, "Ba 5d": 1}, "shares_of_the_lowest_empty_state_percent": {"Pa 5f": 52, "Pa 6d": 30, "Ba 5d": 14, "S 3p": 2, "the rest": 3}}, "structure": {"cell": {"a": 7.569, "b": 10.437, "c": 7.254}, "sites": [["Ba", "4c", 0.0647, 0.25, 0.4816], ["Pa", "4a", 0, 0, 0], ["S", "4c", 0.4736, 0.25, 0.5957], ["S", "8d", 0.2008, 0.55, 0.698]], "relaxed_in": "r²SCAN+rVV10", "starting_structure": "a guess, made by putting other elements into another crystal's structure, and relaxing or resizing it with learned potentials"}, "ground_state": {"method": "r²SCAN+rVV10", "program": "our DFT code", "energy_above_hull_meV_per_atom": 12, "magnetic_order": "antiferromagnetic"}, "notes_on_the_results": {"notes": ["Part of Pa 6d lies far down, among the s bands, which pull its lower mark down to −13.4 eV, and can pull its centre too, which comes out at −5.75 eV, so neither is given as a value.", "The highest energy at which Ba 5p holds most of the states is −13.69 eV, with no empty range between that and the next filled states.", "The remaining notes are on the crystal's structure and ground state.", "The ground state's moments on protactinium are the spins alone, without the orbital moments that spin–orbit coupling brings. The real moments on protactinium, and their order, may be quite different, or they may vanish."]}, "run_times": {"this_property": ["Our DFT code, r²SCAN+rVV10 single point with density of states, 2 runs (20 atoms, 48 k-points, 384-point k-mesh for the density of states, spin-polarised): 5.7 to 6.8 min each on 16 vCPUs (Intel Xeon).", "Of these, the runs added for the analysis of the shells (methods run: r²SCAN+rVV10) used 1.8 vCPU-hours.", "Of these, the runs added for the analysis of the band edges (methods run: r²SCAN+rVV10) used 90 vCPU-minutes.", "A calculation may also rest on runs that weren't added for it."]}}